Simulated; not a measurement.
{"material": "I4₁md NbAs(001) on C2/c Y₂GeO₅(20-1)", "family": "metals on semiconductors and insulators", "design": {"substrate": "Y2GeO5", "film": "NbAs", "fit": 1}, "method": "One abrupt interface between two stoichiometric slabs in vacuum, at 0 K, with the film strained to the substrate. The bulk runs that line the slabs up are on that build too, but HSE06's edges are from an earlier one, and keep the places that they have there against the middle of r²SCAN+rVV10's gap. Indices are on the axes of each space group's standard setting. Each crystal was relaxed beforehand in r²SCAN+rVV10 in VASP. The learned potential PET-MAD ranked its faces and endings, and with D3 chose the arrangement, and but for magnetic metals and some other magnets set the film's thinning and inner displacements and each slab's far face, which DFT holds as they are. On earlier builds of our DFT code (PAW, 480 eV, dipole correction), r²SCAN+rVV10 first relaxed up to 6 Å on each side of the interface, and the same atoms of each slab alone, for up to three pairs of endings. The reported pair is the one that then had the highest work of separation less the cost of its two cuts, which is the potential's less what the bare slabs gain in DFT. The (001) of NbAs is cut with its metal outermost. Wherever its bare slab's outer plane isn't yet wholly of As, the method starts that slab again with its outer bilayer slid and turned over, so that each Nb lies over an atom of As in the next bilayer, and each As over one of Nb. The film is then joined to the substrate again. PET-MAD, with D3, tries 48 placings of the two relaxed slabs as rigid bodies, and r²SCAN+rVV10 relaxes the best. That cell ends within 0.05 J/m² of the first, so the first is reported. In the reported joined cell, NbAs's outer plane is still wholly of Nb. The other bare slab is the search's own, and may not be its lowest. Band edges are those of the unstrained bulk crystals in HSE06, plus any spin–orbit shift, lined up by the atoms' potentials in each slab's middle, and followed to the interface along any field there. The spin–orbit shifts of Y₂GeO₅ are from r²SCAN in VASP.", "check_against_measurements": {"summary": "The barriers were compared with published measurements on 249 pairs, whatever face was measured and with a pair's two barriers related by its measured gap, and were 0.45 eV off for electrons and 0.53 for holes (root mean square), with the largest misses on wide gaps. Their differences between two substrates under one metal beat predicting none, though for electrons only narrowly without the gaps of over 5 eV, but those between two metals on one substrate didn't: they were 0.44 eV off against 0.38, though 70% of those measured at 0.2 eV or more had the right sign. The works were compared with those of 62 pairs, mostly from liquid drops on ceramics or glass and then raised by 28% (the median by which the solid metals' calculated surface energies exceed their liquids' measured surface tensions), and were 0.76 J/m² too high on average, most of all on nitrides, SiC and diamond, and their differences were worse than predicting none (1.04 against 0.54 J/m²). The dipole is unchecked. Where two metals' barriers were calculated to differ by 0.65 eV or more, the measured difference was typically a third of that, so a ranking of metals is the calculation's, and may not hold in real contacts. The 25 electron barriers that were calculated at 0.6 eV or less, with 1.5 eV or more for holes, were 0.5 eV too low on average. About a fifth of the library was added after this comparison: most of its magnets, ordered alloys and semimetals, every crystal of over 24 atoms, and those with Pr, Nd or a noble gas. Eleven electron barriers with those metals, seven of them Cr's, were then 0.77 eV off, or 0.43 without Cr on BN, which was 2.2 eV too low. Three more were stopped unfinished.", "properties": {"electron barrier": {"bar": "missed, with an error in a change of substrate of 0.63 eV, against a bar of 0.40 and 1.31 for predicting no change", "least_change_taken_as_resolved": "0.65 eV"}, "hole barrier": {"bar": "missed, with an error in a change of substrate of 0.80 eV, against a bar of 0.40 and 1.71 for predicting no change", "least_change_taken_as_resolved": "0.8 eV"}}, "failed": {"a barrier's change between two metals on one substrate": "an error of 0.44 eV, against a bar of 0.40 and 0.38 for predicting no change", "work of separation": "an error in a change of 1.04 J/m², against a bar of 0.45 and 0.54 for predicting no change"}}, "known_limit": "Against measurements of liquid metals on crystals with a gap, this method's works of separation did worse than predicting no change. They are those of ideal, clean faces, and can be many times the measured ones, above all on diamond, SiC and nitrides. Our DFT code often warns that a k-mesh, which is shifted off Γ, lacks the crystal's symmetry. For 107 bulk crystals with that warning, the HSE06 gaps were within 0.1 eV of VASP's. Its effect on the slabs is untested.", "warnings": ["Only those faces of Y₂GeO₅ that have small cells were tried, so it may have one of lower energy.", "Nothing tests how far the two crystals would react in time, or whether this interface could be grown. Other faces, endings or oxygen contents can give very different values."], "caution": "Some of these results are doubtful; see the notes after them.", "substrate": {"formula": "Y2GeO5", "space_group": "C2/c", "lattice_lengths_A": [14.874, 6.804, 10.409], "face": "(20-1)", "cells_in_the_ending": 1, "outer_planes_before_relaxing": "O, YO at 1.2 Å, YGeO at 1.5 Å, O₂ at 1.8 Å", "on_the_relaxed_bare_face": "each element's outermost atom lies at a depth of 0.0 Å for O, 1.1 Å for Y and 1.2 Å for Ge", "hse06_gap_eV": 5.86, "r2scan_rvv10_gap_without_spin_orbit_coupling_eV": 4.73, "spin_orbit_coupling_included": true, "bare_ionisation_energy_eV": 7.52, "bare_electron_affinity_eV": 1.66}, "film": {"formula": "NbAs", "space_group": "I4_1md", "lattice_lengths_A": [3.454, 3.454, 11.718], "face": "(001)", "cells_in_the_ending": 1, "outer_planes_before_relaxing": "Nb, As at 1.0 Å, Nb at 2.9 Å", "on_the_relaxed_bare_face": "each element's outermost atom lies at a depth of 0.0 Å for As and 1.0 Å for Nb", "note": "The lattice lengths are the unstrained crystal's, and the bare levels the strained film's.", "bare_work_function_eV": 4.47}, "fit": "10 cells of NbAs(001) on 2 of Y₂GeO₅(20-1), with [010] along [010], in 123.1 Å² and 240 atoms; the film is strained by +4.8% and −1.5% in the plane and −1.2% along its normal", "values": {"electron_barrier_eV": null, "hole_barrier_eV": null, "work_of_separation_J_per_m2": 0.56, "shortest_distance_across_A": null, "interface_dipole_eV": null}, "standard_errors": {}, "definitions": {"electron_barrier_eV": "The substrate's conduction edge less the Fermi level.", "hole_barrier_eV": "The Fermi level less the substrate's valence edge.", "work_of_separation_J_per_m2": "The energy to part the interface into two relaxed slabs, with the film still strained.", "shortest_distance_across_A": "The shortest distance between an atom of the substrate and one of the film.", "interface_dipole_eV": "How far joining raises the film's levels against the substrate's, from where a common vacuum level puts them."}, "search": ["the learned potential PET-MAD, with D3's dispersion, relaxed 32 placings, and has a work of separation of 2.36 J/m² for this one, against its own bare slabs", "Y₂GeO₅ ends, before relaxing and in one cell of its face, in O, YO at 1.2 Å, YGeO at 1.5 Å, O₂ at 1.8 Å", "NbAs ends, before relaxing and in one cell of its face, in Nb, As at 1.0 Å, Nb at 2.9 Å"], "other_endings": [], "bonding": null, "structure": {"cell_A": [[6.804, 0.0, 0.0], [0.0, 18.089, 0.0], [0.0, 0.0, 43.2]], "symbols": "O O Y O Y Ge O O O O Ge Y O Y O O O O Y O Y Ge O O O O Ge Y O Y O O O O Y O Y Ge O O O O Ge Y O Y O O O O Y O Y Ge O O O O Ge Y O Y O O O O Y O Y Ge O O O O Ge Y O Y O O O O Y O Y Ge O O O O Ge Y O Y O O O O Y O Y Ge O O O O Ge Y O Y O O O O Y O Y Ge O O O O Ge Y O Y O O O O Y O Y Ge O O O O Ge Y O Y O O O O Y O Y Ge O O O O Ge Y O Y O O As Nb As Nb As Nb As Nb As Nb As Nb As Nb As Nb As Nb As Nb As Nb As Nb As Nb As Nb As Nb As Nb As Nb As Nb As Nb As Nb As Nb As Nb As Nb As Nb As Nb As Nb As Nb As Nb As Nb As Nb As Nb As Nb As Nb As Nb As Nb As Nb As Nb As Nb As Nb As Nb", "substrate_atoms": 160, "positions_from_the_learned_potential_A": [[0.3, 5.42, 7.31], [6.48, 1.49, 8.03], [1.76, 0.9, 8.4], [1.78, 3.17, 8.45], [6.46, 3.69, 8.56], [0.66, 6.6, 8.5], [4.33, 4.53, 8.86], [6.33, 7.99, 8.4], [3.59, 1.7, 9.44], [6.78, 5.78, 9.96], [3.14, 3.41, 9.5], [4.58, 6.67, 9.56], [2.24, 7.18, 9.08], [5.42, 0.47, 9.62], [4.22, 8.91, 10.02], [5.96, 2.58, 10.53], [2.55, 3.97, 11.04], [4.05, 6.58, 11.6], [1.68, 5.99, 11.76], [2.0, 8.64, 11.9], [4.26, 8.83, 12.23], [6.18, 2.99, 12.19], [2.87, 0.81, 12.4], [0.08, 4.54, 12.57], [0.01, 7.14, 12.85], [0.49, 1.87, 12.91], [0.65, 8.76, 13.06], [2.51, 2.92, 13.07], [4.77, 3.1, 13.26], [5.05, 5.7, 13.38], [2.73, 5.16, 13.6], [4.46, 7.79, 14.19], [4.46, 0.21, 14.67], [2.73, 2.84, 15.25], [5.05, 2.3, 15.47], [4.77, 4.9, 15.59], [2.51, 5.08, 15.79], [4.05, 8.29, 15.8], [0.49, 6.13, 15.95], [0.01, 0.86, 16.01], [6.79, 3.41, 16.48], [2.91, 7.19, 16.54], [6.16, 5.03, 16.69], [0.89, 8.24, 16.7], [5.44, 8.42, 16.89], [1.75, 1.97, 17.02], [4.07, 1.44, 17.24], [2.35, 4.07, 17.82], [5.75, 5.52, 18.3], [0.67, 8.16, 18.88], [5.15, 7.62, 19.1], [2.03, 1.17, 19.23], [4.29, 1.35, 19.42], [2.75, 4.56, 19.43], [6.31, 2.41, 19.58], [3.4, 6.18, 19.62], [3.4, 8.76, 20.14], [3.91, 3.46, 20.17], [0.69, 1.36, 20.35], [5.95, 4.5, 20.24], [1.41, 4.68, 20.6], [1.68, 7.26, 20.63], [6.16, 6.74, 20.83], [3.95, 0.25, 21.56], [1.15, 1.86, 21.97], [6.07, 4.42, 22.42], [1.44, 3.97, 22.98], [1.43, 6.55, 22.83], [5.94, 6.74, 22.96], [3.9, 0.75, 23.23], [3.96, 7.79, 23.11], [3.02, 2.19, 23.97], [3.25, 5.04, 24.09], [6.4, 8.75, 24.18], [2.71, 6.89, 24.08], [0.81, 0.68, 23.88], [5.49, 1.25, 23.64], [5.04, 3.58, 24.13], [0.36, 2.84, 24.63], [6.22, 5.5, 24.73], [3.7, 14.47, 7.31], [3.07, 10.54, 8.03], [5.16, 9.95, 8.4], [5.18, 12.21, 8.45], [3.06, 12.73, 8.56], [4.06, 15.65, 8.5], [0.92, 13.57, 8.86], [2.93, 17.04, 8.4], [0.19, 10.74, 9.44], [3.38, 14.82, 9.96], [6.55, 12.46, 9.5], [1.18, 15.72, 9.56], [5.64, 16.23, 9.08], [2.02, 9.51, 9.62], [0.81, 17.95, 10.02], [2.55, 11.63, 10.53], [5.95, 13.02, 11.04], [0.65, 15.63, 11.6], [5.08, 15.04, 11.76], [5.4, 17.69, 11.9], [0.86, 17.87, 12.23], [2.77, 12.04, 12.19], [6.28, 9.85, 12.4], [3.48, 13.59, 12.57], [3.41, 16.18, 12.85], [3.89, 10.91, 12.91], [4.05, 17.8, 13.06], [5.91, 11.97, 13.07], [1.37, 12.15, 13.26], [1.65, 14.74, 13.38], [6.13, 14.21, 13.6], [1.05, 16.84, 14.19], [1.05, 9.25, 14.67], [6.13, 11.88, 15.25], [1.65, 11.35, 15.47], [1.37, 13.94, 15.59], [5.91, 14.12, 15.79], [0.65, 17.33, 15.8], [3.89, 15.18, 15.95], [3.41, 9.91, 16.01], [3.39, 12.45, 16.48], [6.31, 16.23, 16.54], [2.75, 14.07, 16.69], [4.29, 17.28, 16.7], [2.03, 17.46, 16.89], [5.15, 11.02, 17.02], [0.67, 10.48, 17.24], [5.75, 13.11, 17.82], [2.35, 14.57, 18.3], [4.07, 17.2, 18.88], [1.75, 16.66, 19.1], [5.44, 10.22, 19.23], [0.89, 10.4, 19.42], [6.16, 13.61, 19.43], [2.91, 11.45, 19.58], [6.79, 15.23, 19.64], [6.77, 17.85, 20.22], [0.49, 12.5, 20.17], [4.05, 10.37, 20.3], [2.54, 13.55, 20.22], [4.79, 13.71, 20.55], [5.07, 16.35, 20.66], [2.79, 15.75, 20.78], [0.92, 9.28, 21.55], [4.36, 10.97, 21.9], [2.61, 13.52, 22.4], [4.94, 13.08, 22.8], [4.89, 15.43, 22.83], [2.56, 15.72, 22.93], [0.69, 9.76, 23.2], [0.52, 16.61, 23.02], [6.63, 11.3, 23.31], [6.59, 13.87, 24.26], [2.97, 17.6, 24.14], [6.13, 15.81, 24.16], [4.41, 9.96, 23.83], [2.17, 10.09, 24.13], [1.65, 12.48, 23.97], [3.83, 12.2, 24.49], [2.9, 14.8, 24.93], [1.29, 13.07, 35.89], [6.4, 14.88, 34.96], [6.4, 13.07, 33.0], [1.3, 14.89, 32.07], [6.4, 14.9, 30.11], [1.3, 13.07, 29.13], [1.25, 11.37, 27.11], [3.13, 13.22, 26.39], [1.29, 9.45, 35.89], [6.4, 11.27, 34.96], [6.4, 9.46, 33.0], [1.3, 11.27, 32.07], [6.4, 11.27, 30.09], [1.29, 9.49, 29.1], [1.28, 7.62, 27.26], [2.86, 9.47, 26.45], [1.29, 5.84, 35.89], [6.4, 7.65, 34.96], [6.4, 5.84, 33.0], [1.3, 7.65, 32.07], [6.39, 7.65, 30.09], [1.31, 5.83, 29.18], [1.32, 4.04, 27.27], [2.97, 5.82, 26.41], [1.29, 2.22, 35.89], [6.4, 4.03, 34.96], [6.4, 2.22, 33.0], [1.3, 4.03, 32.07], [6.4, 4.02, 30.09], [1.31, 2.2, 29.13], [1.42, 0.34, 27.15], [2.99, 2.23, 26.39], [1.29, 16.69, 35.89], [6.4, 0.41, 34.96], [6.4, 16.69, 33.0], [1.3, 0.41, 32.07], [6.4, 0.42, 30.08], [1.32, 16.7, 29.16], [1.27, 14.89, 27.29], [3.02, 16.49, 26.21], [4.69, 13.07, 35.89], [3.0, 14.88, 34.96], [3.0, 13.07, 33.0], [4.7, 14.89, 32.07], [3.0, 14.88, 30.1], [4.7, 13.08, 29.16], [4.72, 11.25, 27.2], [6.38, 13.19, 26.36], [4.69, 9.45, 35.89], [3.0, 11.27, 34.96], [3.0, 9.46, 33.0], [4.7, 11.27, 32.07], [3.0, 11.27, 30.08], [4.7, 9.47, 29.12], [4.6, 7.68, 27.2], [6.37, 9.39, 26.45], [4.69, 5.84, 35.89], [3.0, 7.65, 34.96], [3.0, 5.84, 33.0], [4.7, 7.65, 32.07], [2.99, 7.67, 30.09], [4.67, 5.83, 29.14], [4.69, 3.99, 27.21], [6.36, 5.86, 26.56], [4.69, 2.22, 35.89], [3.0, 4.03, 34.96], [3.0, 2.22, 33.0], [4.7, 4.03, 32.07], [3.0, 4.01, 30.1], [4.68, 2.22, 29.13], [4.63, 0.42, 27.16], [6.5, 2.16, 26.52], [4.69, 16.69, 35.89], [3.0, 0.41, 34.96], [3.0, 16.69, 33.0], [4.7, 0.41, 32.07], [3.0, 0.42, 30.11], [4.68, 16.72, 29.16], [4.76, 14.92, 27.33], [6.37, 16.74, 26.56]], "relaxed_positions_A": [[0.3, 5.42, 7.31], [6.48, 1.49, 8.03], [1.76, 0.9, 8.4], [1.78, 3.17, 8.45], [6.46, 3.69, 8.56], [0.66, 6.6, 8.5], [4.33, 4.53, 8.86], [6.33, 7.99, 8.4], [3.59, 1.7, 9.44], [6.78, 5.78, 9.96], [3.14, 3.41, 9.5], [4.58, 6.67, 9.56], [2.24, 7.18, 9.08], [5.42, 0.47, 9.62], [4.22, 8.91, 10.02], [5.96, 2.58, 10.53], [2.55, 3.97, 11.04], [4.05, 6.58, 11.6], [1.68, 5.99, 11.76], [2.0, 8.64, 11.9], [4.26, 8.83, 12.23], [6.18, 2.99, 12.19], [2.87, 0.81, 12.4], [0.08, 4.54, 12.57], [0.01, 7.14, 12.85], [0.49, 1.87, 12.91], [0.65, 8.76, 13.06], [2.51, 2.92, 13.07], [4.77, 3.1, 13.26], [5.05, 5.7, 13.38], [2.73, 5.16, 13.6], [4.46, 7.79, 14.19], [4.46, 0.21, 14.67], [2.73, 2.84, 15.25], [5.05, 2.3, 15.47], [4.77, 4.9, 15.59], [2.51, 5.08, 15.79], [4.05, 8.29, 15.8], [0.49, 6.13, 15.95], [0.01, 0.86, 16.01], [6.79, 3.41, 16.48], [2.91, 7.19, 16.54], [6.16, 5.03, 16.69], [0.89, 8.24, 16.7], [5.44, 8.42, 16.89], [1.75, 1.97, 17.02], [4.07, 1.44, 17.24], [2.35, 4.07, 17.82], [5.75, 5.52, 18.3], [0.67, 8.16, 18.88], [5.15, 7.62, 19.1], [2.03, 1.17, 19.23], [4.29, 1.35, 19.42], [2.75, 4.56, 19.43], [6.31, 2.41, 19.58], [3.38, 6.19, 19.6], [3.39, 8.76, 20.13], [3.91, 3.45, 20.14], [0.68, 1.35, 20.34], [5.92, 4.52, 20.29], [1.38, 4.68, 20.54], [1.66, 7.26, 20.68], [6.13, 6.75, 20.83], [3.89, 0.21, 21.53], [1.17, 1.84, 21.93], [6.22, 4.47, 22.47], [1.53, 3.92, 22.85], [1.31, 6.62, 22.88], [5.84, 6.69, 22.98], [3.9, 0.73, 23.2], [3.89, 7.84, 23.13], [3.0, 2.15, 23.93], [3.48, 5.07, 22.99], [6.38, 8.75, 24.15], [2.8, 6.57, 23.92], [0.8, 0.69, 23.89], [5.5, 1.29, 23.46], [4.96, 3.58, 24.01], [0.3, 2.9, 24.62], [5.38, 5.67, 24.95], [3.7, 14.47, 7.31], [3.07, 10.54, 8.03], [5.16, 9.95, 8.4], [5.18, 12.21, 8.45], [3.06, 12.73, 8.56], [4.06, 15.65, 8.5], [0.92, 13.57, 8.86], [2.93, 17.04, 8.4], [0.19, 10.74, 9.44], [3.38, 14.82, 9.96], [6.55, 12.46, 9.5], [1.18, 15.72, 9.56], [5.64, 16.23, 9.08], [2.02, 9.51, 9.62], [0.81, 17.95, 10.02], [2.55, 11.63, 10.53], [5.95, 13.02, 11.04], [0.65, 15.63, 11.6], [5.08, 15.04, 11.76], [5.4, 17.69, 11.9], [0.86, 17.87, 12.23], [2.77, 12.04, 12.19], [6.28, 9.85, 12.4], [3.48, 13.59, 12.57], [3.41, 16.18, 12.85], [3.89, 10.91, 12.91], [4.05, 17.8, 13.06], [5.91, 11.97, 13.07], [1.37, 12.15, 13.26], [1.65, 14.74, 13.38], [6.13, 14.21, 13.6], [1.05, 16.84, 14.19], [1.05, 9.25, 14.67], [6.13, 11.88, 15.25], [1.65, 11.35, 15.47], [1.37, 13.94, 15.59], [5.91, 14.12, 15.79], [0.65, 17.33, 15.8], [3.89, 15.18, 15.95], [3.41, 9.91, 16.01], [3.39, 12.45, 16.48], [6.31, 16.23, 16.54], [2.75, 14.07, 16.69], [4.29, 17.28, 16.7], [2.03, 17.46, 16.89], [5.15, 11.02, 17.02], [0.67, 10.48, 17.24], [5.75, 13.11, 17.82], [2.35, 14.57, 18.3], [4.07, 17.2, 18.88], [1.75, 16.66, 19.1], [5.44, 10.22, 19.23], [0.89, 10.4, 19.42], [6.16, 13.61, 19.43], [2.91, 11.45, 19.58], [6.78, 15.23, 19.62], [6.76, 17.84, 20.18], [0.51, 12.51, 20.15], [4.05, 10.36, 20.31], [2.55, 13.54, 20.23], [4.79, 13.73, 20.55], [5.08, 16.34, 20.68], [2.79, 15.74, 20.76], [0.9, 9.32, 21.52], [4.37, 10.98, 21.9], [2.64, 13.53, 22.4], [4.94, 13.09, 22.83], [4.89, 15.45, 22.85], [2.55, 15.73, 22.91], [0.68, 9.76, 23.18], [0.51, 16.65, 23.0], [6.62, 11.32, 23.33], [6.63, 13.94, 24.24], [3.0, 17.59, 24.14], [6.14, 15.84, 24.17], [4.37, 9.92, 23.81], [2.16, 10.13, 24.07], [1.65, 12.48, 23.97], [3.83, 12.24, 24.52], [2.9, 14.87, 24.92], [1.39, 13.17, 35.96], [6.49, 14.98, 35.03], [6.5, 13.17, 33.07], [1.39, 14.98, 32.14], [6.5, 15.0, 30.18], [1.38, 13.18, 29.2], [1.34, 11.5, 27.16], [3.21, 13.33, 26.38], [1.39, 9.55, 35.96], [6.49, 11.36, 35.03], [6.5, 9.55, 33.07], [1.39, 11.36, 32.14], [6.5, 11.36, 30.14], [1.4, 9.57, 29.14], [1.39, 7.69, 27.22], [2.96, 9.58, 26.56], [1.39, 5.93, 35.96], [6.49, 7.74, 35.03], [6.5, 5.93, 33.07], [1.39, 7.74, 32.14], [6.5, 7.76, 30.15], [1.39, 5.94, 29.25], [1.38, 4.13, 27.34], [3.11, 5.8, 26.42], [1.39, 2.31, 35.96], [6.49, 4.13, 35.03], [6.5, 2.32, 33.07], [1.39, 4.13, 32.14], [6.5, 4.1, 30.17], [1.41, 2.28, 29.21], [1.52, 0.46, 27.15], [3.06, 2.45, 26.37], [1.39, 16.78, 35.96], [6.49, 0.51, 35.03], [6.5, 16.79, 33.07], [1.39, 0.51, 32.14], [6.5, 0.51, 30.14], [1.41, 16.81, 29.21], [1.32, 14.99, 27.33], [3.08, 16.51, 26.16], [4.79, 13.17, 35.96], [3.09, 14.98, 35.03], [3.1, 13.17, 33.07], [4.8, 14.98, 32.14], [3.09, 14.98, 30.17], [4.8, 13.18, 29.24], [4.8, 11.37, 27.26], [6.42, 13.29, 26.36], [4.79, 9.55, 35.96], [3.09, 11.36, 35.03], [3.1, 9.55, 33.07], [4.8, 11.36, 32.14], [3.09, 11.37, 30.14], [4.8, 9.55, 29.17], [4.73, 7.77, 27.26], [6.49, 9.54, 26.47], [4.79, 5.93, 35.96], [3.09, 7.74, 35.03], [3.1, 5.93, 33.07], [4.8, 7.74, 32.14], [3.09, 7.75, 30.15], [4.82, 5.94, 29.21], [4.85, 4.02, 27.34], [6.51, 5.9, 26.5], [4.79, 2.31, 35.96], [3.09, 4.13, 35.03], [3.1, 2.32, 33.07], [4.8, 4.13, 32.14], [3.1, 4.12, 30.16], [4.78, 2.29, 29.23], [4.67, 0.56, 27.18], [6.57, 2.21, 26.49], [4.79, 16.78, 35.96], [3.09, 0.51, 35.03], [3.1, 16.79, 33.07], [4.8, 0.51, 32.14], [3.09, 0.5, 30.17], [4.78, 16.81, 29.23], [4.83, 15.01, 27.39], [6.41, 16.89, 26.57]], "largest_force_eV_per_A": 0.055}, "notes_on_the_results": {"warnings": ["The joined cell has rearranged, moving an atom of O in Y₂GeO₅ by 4.1 Å, and another search could end elsewhere.", "The crystals have begun to react or mix, and the values include that. These atoms have lost at least half of their shortest bonds to their own crystal, and are bonded to the other: 2 O of Y₂GeO₅ (from Ge to Nb).", "Alone, the slab of NbAs has rearranged, moving an atom of Nb by 2.1 Å. Its bare levels are that slab's, and the work is measured against it.", "The new slab is one more start, and not a search of the face's reconstructions, and the second joined cell is one more placing. A lower joined cell would have a higher work, and could have another line-up and dipole. The comparison with measurements had each search's own bare slabs and joined cell, so it doesn't test a work that is found this way.", "The two joined cells are within 0.15 J/m² of each other, so either may form."], "why_null": "Values of electron_barrier_eV, hole_barrier_eV, shortest_distance_across_A, interface_dipole_eV and bonding that aren't known to be sound are left out."}, "run_times": ["structure search with the learned potential PET-MAD and D3 (240 atoms): 509 s on 16 vCPUs (Intel Xeon).", "r²SCAN+rVV10 potentials and edges of a bulk crystal in our DFT code (32 atoms): 24 s on 16 vCPUs (Intel Xeon).", "HSE06 band edges of a bulk crystal in our DFT code (32 atoms): 8 s on 60 vCPUs (AMD EPYC).", "r²SCAN+rVV10 relaxation of a slab in our DFT code, 4 runs (80 to 240 atoms): 322 to 4,090 s each on 16 vCPUs (Intel Xeon).", "r²SCAN+rVV10 single point of a slab in our DFT code (240 atoms): 315 s on 60 vCPUs (AMD EPYC).", "r²SCAN+rVV10 single point of a slab in our DFT code, 2 runs (80 to 160 atoms): 144 to 304 s each on 16 vCPUs (Intel Xeon).", "r²SCAN+rVV10 single point of a slab in our DFT code, 2 runs (240 atoms): 258 to 269 s each on 32 vCPUs (AMD EPYC).", "r²SCAN+rVV10 single point of a slab in our DFT code, 3 runs (80 to 160 atoms): 92 to 141 s each on 16 vCPUs (AMD EPYC, Intel Xeon).", "potentials and band edges of a bulk crystal in our DFT code, in r²SCAN+rVV10 (32 atoms): 12 s on 16 vCPUs (AMD EPYC).", "r²SCAN+rVV10 relaxation of a slab in our DFT code (80 atoms): 161 s on 16 vCPUs (AMD EPYC).", "search of a film's placings with the learned potential PET-MAD and D3 (240 atoms): 126 s on 16 vCPUs (Intel Xeon).", "r²SCAN+rVV10 relaxation of a slab in our DFT code (240 atoms): 875 s on 32 vCPUs (AMD EPYC).", "HSE06 band edges of Y₂GeO₅, at listed points and over the zone, in our DFT code (32 atoms): 35 s on 16 vCPUs (Intel Xeon)."]}